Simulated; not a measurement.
{"formula": "Ra2ZnP2", "space_group": "Ibam", "property": "effective masses", "method": {"name": "r²SCAN+rVV10 without spin–orbit coupling or phonons, as the bare bands' conductivity masses, averaged over each edge's carriers at 300 K", "program": "The DFT code and BoltzTraP2 26.3.1", "known_error": "In our tests against HSE06 with spin–orbit coupling, r²SCAN's mean masses were 8% off for the electrons of 12 semiconductors and 13% off for the holes of nine, which were mostly too light."}, "notes": ["A carrier's mass is the harmonic mean over directions.", "The distance to the next band is the least at one k-point, among the states within 0.1 eV of the edge.", "Spin–orbit coupling on its heavy atoms can change the masses markedly.", "Values are capped at 50 mₑ. A heavier mass is only rough, and the interpolation's noise can make it far too light.", "Coordinates of k are in the reciprocal axes of the conventional cell.", "The remaining notes are on the crystal's structure and ground state.", "Nearly all the compounds of Ra from which the hull is built are copies of like elements' compounds, so a missing competing phase is likelier than usual."], "caution": "The crystal's structure or ground state is in some doubt; see the notes after the results.", "structure": {"cell": {"a": 6.914, "b": 13.519, "c": 6.468}, "sites": [["Ra", "8j", 0.1915, 0.3595, 0], ["Zn", "4a", 0, 0, 0.25], ["P", "8j", 0.1922, 0.1023, 0]], "relaxed_in": "r²SCAN+rVV10", "starting_structure": "a guess, made by putting other elements into another crystal's structure, with its cell estimated from like compounds, by learned potentials and a fit to DFT's volumes"}, "values": {"electron_mass_mₑ": 0.48, "electron_masses_by_direction_mₑ": {"along c": 0.28, "along b": 0.74, "along a": 0.77}, "electron_density_of_states_mass_mₑ": 0.53, "effective_density_of_conduction_states_at_300_K_per_cm3": 9.6e+18, "conduction_bottom_at": "zone-boundary point k = (0, 1, 0)", "distance_to_the_next_conduction_band_eV": 0.13, "hole_mass_mₑ": 0.5, "hole_masses_by_direction_mₑ": {"along c": 0.18, "along a": 2.1, "along b": "over 50"}, "hole_density_of_states_mass_mₑ": 2.5, "effective_density_of_valence_states_at_300_K_per_cm3": 9.9e+19, "valence_top_at": "zone-boundary point k = (0.5, 0.5, 0)", "distance_to_the_next_valence_band_eV": 0.14}, "ground_state": {"method": "r²SCAN+rVV10", "program": "dft", "energy_above_hull_meV_per_atom": 0, "magnetic_order": "none"}, "notes_on_the_results": {"notes": ["Holes, whose edge lies at the zone-boundary point k = (0.5, 0.5, 0): 0.18 mₑ along c, 2.11 along a and over 260 along b, with a harmonic mean of 0.50. Their density-of-states mass, with all bands and valleys, is 2.50 mₑ. At the edge's own wavevector, the next band lies 0.62 eV lower. Among the states within 0.1 eV of the edge, that vertical distance falls to about 0.14 eV.", "The remaining notes are on the crystal's structure and ground state.", "At its size, the gap in r²SCAN+rVV10 is typically 20 to 40% too narrow, by our tests, and can be under half the real one."]}, "run_times": {"this_property": ["r²SCAN+rVV10 single point with band energies, 6 runs (10 atoms, 75 k-points): from 11 s (bands at 40 k-points) to 47 s (bands at 320 k-points) on 16 vCPUs, summing to 2.8 min.", "r²SCAN+rVV10 single point with band energies (10 atoms, 75 k-points, bands at 1 k-point): 37 s on 4 vCPUs (Intel Xeon).", "BoltzTraP2, band interpolation and Boltzmann transport (10 atoms, 5 bands, 740 irreducible k-points): 21 s on 4 vCPUs (AMD EPYC).", "Together these used 49 vCPU-minutes."]}}